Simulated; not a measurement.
{"formula": "Fr2Cu2F7", "space_group": "C2/m", "property": "band gap", "method": {"name": "HSE06, without phonons or spin–orbit coupling, but for the values that name the coupling", "program": "dft", "known_error": "In our tests on 44 magnetic insulators of 3d metals, HSE06 missed the measured gap, mostly an edge of absorption, by 0.7 eV on average, and was usually too wide."}, "notes": ["The least direct gap is taken within one spin.", "HSE06's band edges were sought on its k-mesh, at points where the ground state's bands lie at or near their edges, and where its own levels pointed to a narrower gap. So a place that symmetry doesn't fix is usually taken from those bands, and is only rough.", "That is with the moments along c, and is only an estimate, since a magnet's band edges may be other states in the two methods.", "Coordinates of k are in the reciprocal axes of the conventional cell.", "The remaining notes are on the crystal's structure and ground state.", "Nearly all the compounds of Fr from which the hull is built are copies of like elements' compounds, so a missing competing phase is likelier than usual.", "r²SCAN can choose the wrong magnetic order, or give one to a crystal that really has none."], "caution": "The crystal's structure or ground state is in some doubt; see the notes after the results.", "values": {"band_gap_eV": 0.99, "gap_type": "indirect", "valence_top_at": "near k = (0.4, 0, −0.6)", "conduction_bottom_at": "zone-boundary point k = (0, 1, 0.5)", "least_direct_gap_eV": 1.05, "least_direct_gap_at": "zone-boundary point k = (0, 1, 0.5)", "band_gap_with_spin_orbit_eV": 0.97, "sizes_of_the_largest_moments_within_atomic_spheres_μB": {"Cu": 0.48}}, "structure": {"cell": {"a": 6.4, "b": 13.755, "c": 4.973, "beta": 114.93}, "sites": [["Fr", "4g", 0, 0.1688, 0], ["Cu", "4i", 0.3255, 0, 0.6661], ["F", "2c", 0, 0, 0.5], ["F", "4i", 0.3568, 0, 0.1767], ["F", "8j", 0.1825, 0.3696, 0.3359]], "relaxed_in": "r²SCAN", "starting_structure": "a guess, made by putting other elements into another crystal's structure, with its cell estimated from like compounds, by learned potentials and a fit to DFT's volumes"}, "ground_state": {"method": "r²SCAN", "program": "dft", "energy_above_hull_meV_per_atom": 74, "band_gap_eV": 0.61, "band_gap_with_spin_orbit_eV": 0.59, "magnetic_order": "ferromagnetic", "kind_of_order_is_decided_in_this_method": false}, "notes_on_the_results": {"notes": ["Both edges belong to the majority spin.", "The gap with spin–orbit coupling is HSE06's, less the 0.02 eV that the coupling takes from the gap in r²SCAN on this structure.", "The remaining notes are on the crystal's structure and ground state.", "The magnetic order is undecided, since the lowest states are too close to rank with confidence.", "The gap depends on the order: in r²SCAN and on the same k-points, another state, with opposed spins and no net moment, has a gap that is 0.07 eV wider."]}, "run_times": {"this_property": ["HSE06 single point with band energies, 2 runs (11 atoms, 40 k-points, bands at 7 k-points, spin-polarised): 42 to 64 s each on 16 vCPUs (Intel Xeon).", "PBEsol+U single point, 2 runs (11 atoms, 20 k-points, spin-polarised): 14 to 23 s each on 4 vCPUs (Intel Xeon).", "PBEsol+U search for the lowest filling of the orbitals (11 atoms, 20 k-points, spin-polarised, light settings): 34 s on 4 vCPUs (Intel Xeon).", "Together these used 33 vCPU-minutes."]}}